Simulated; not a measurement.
{"formula": "Sc2Ni3Pt3", "space_group": "Pmmm", "property": "magnetic ground state among collinear orders", "method": {"name": "r²SCAN", "program": "dft", "known_error": "On metals of V to Ni other than oxides and halides in our tests, it told rightly whether a magnet has a net moment or is an antiferromagnet in 82 of 96, made strong magnets' net moments 14% too large on average, and gave moments to 13 of 22 that have no magnetic order. Its competing phases and elements may have used any of our builds. Put on one zero, their energies agreed within 0.13 meV per atom in nine of ten, but about one magnetic run in fifty ended in another state."}, "notes": ["The moments are spins alone, and a site's is that within a sphere whose radius is about 0.4 of its atom's shortest bond.", "A label such as Ni1 counts that element's sites, in the structure's order.", "The values with spin–orbit coupling rest on a further run, with no atom moved and the spins started along c. All the others leave it out.", "Moments that are too large can reverse the polarisation's sign, as they do in iron.", "In our tests r²SCAN made most magnetic metals' net moments too large, a few by over half. A weak moment can be several times too large, and even a large one may not be real."], "caution": "Some of these results are doubtful; see the notes after them.", "values": {"magnetic_order": "ferromagnetic", "kind_of_order_is_decided_in_this_method": true, "net_moment_μB_per_formula_unit": 1.3, "magnetisation_T": 0.13, "site_moments_μB": {"Sc": -0.07, "Ni1": 0.46, "Ni2": 0.48, "Ni3": 0.52, "Pt1": 0.1, "Pt2": 0.1}, "spin_polarisation_at_fermi_level_percent": -67, "with_spin_orbit": {"sizes_of_spin_moments_μB": {"Ni": 0.46}, "net_spin_moment_μB_per_formula_unit": 1.2}, "without_it_on_the_same_k_points": {"sizes_of_spin_moments_μB": {"Ni": 0.46}, "net_spin_moment_μB_per_formula_unit": 1.18}, "list_of_orders": [{"order": "parallel spins", "energy_meV_per_magnetic_atom": 0}, {"order": "spins opposed in none of the Ni1–Ni2 pairs at 2.71 Å, none of the Ni2–Ni2 pairs at 3.81 Å and half of the Ni2–Ni3 pairs at 3.85 Å", "energy_meV_per_magnetic_atom": 19.8}, {"order": "spins opposed in all of the Ni2–Ni2 pairs at 3.81 Å and none of the Ni2–Ni3 pairs at 3.85 Å (0.4 μB on only 2/3 of the Ni)", "energy_meV_per_magnetic_atom": 31}]}, "structure": {"cell": {"a": 3.802, "b": 3.875, "c": 7.709}, "sites": [["Sc", "2q", 0, 0, 0.2445], ["Ni", "1b", 0.5, 0, 0], ["Ni", "1e", 0, 0.5, 0], ["Ni", "1g", 0, 0.5, 0.5], ["Pt", "1d", 0.5, 0, 0.5], ["Pt", "2t", 0.5, 0.5, 0.2389]], "relaxed_in": "r²SCAN", "starting_structure": "a guess, made by putting other elements into another crystal's structure, and relaxing or resizing it with learned potentials"}, "ground_state": {"method": "r²SCAN", "program": "dft", "energy_above_hull_meV_per_atom": 2}, "notes_on_the_results": {"notes": ["By their coarse meshes of k-points, the list's energies can be several meV off.", "The polarisation is averaged over about 0.1 eV, and is negative since it favours the minority spin.", "Learned potentials relaxed some other structures of this formula and put them higher, and DFT didn't calculate them, so one may still be lower.", "This is the lowest state found from 16 collinear starts. The list's distances and energies, per Ni, are from rougher runs with fewer k-points, on the structure relaxed from parallel spins. With the two compared states relaxed and with the full k-points, the best other state lies 18.5 meV per Ni higher. The list leaves out further states, from +33 up."]}}